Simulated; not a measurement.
{"formula": "FrFeSe2", "space_group": "C2/c", "property": "magnetic ground state among collinear orders", "method": {"name": "r²SCAN+rVV10", "program": "dft", "known_error": "On insulators without a U in our tests, it told rightly whether a magnet has a net moment or is an antiferromagnet in 124 of 135, missed measured ordered moments by 0.4 μB on average, and gave an order to 9 of 22 that really have none."}, "notes": ["The moments are spins alone, and a site's is that within a sphere whose radius is about 0.4 of its atom's shortest bond.", "The values with spin–orbit coupling rest on a further run, with no atom moved and the spins started along c. All the others leave it out.", "Nearly all the compounds of Fr from which the hull is built are copies of like elements' compounds, so a missing competing phase is likelier than usual.", "Without a U, the gap in r²SCAN+rVV10 of a compound with moments on an open d shell can be several times too narrow."], "caution": "Some of these results are doubtful; see the notes after them.", "values": {"magnetic_order": "antiferromagnetic", "kind_of_order_is_decided_in_this_method": true, "net_moment_μB_per_formula_unit": 0.0, "site_moments_μB": {"Fe": [3.37, -3.37]}, "with_spin_orbit": {"sizes_of_spin_moments_μB": {"Fe": 3.36}}, "without_it_on_the_same_k_points": {"sizes_of_spin_moments_μB": {"Fe": 3.37}}, "list_of_orders": [{"order": "the ground state's order (spins opposed in all of the Fe–Fe pairs at 2.88 Å, all at 7.23 Å, all at 7.43 Å and none at 7.45 Å)", "energy_meV_per_magnetic_atom": -615}, {"order": "spins opposed in all of the Fe–Fe pairs at 2.88 Å, all at 7.23 Å, none at 7.43 Å and all at 7.45 Å", "energy_meV_per_magnetic_atom": -613}, {"order": "spins opposed in all of the Fe–Fe pairs at 2.88 Å, none at 7.23 Å, half at 7.43 Å and half at 7.45 Å", "energy_meV_per_magnetic_atom": -612}, {"order": "spins opposed in half of the Fe–Fe pairs at 2.88 Å, half at 7.23 Å, none at 7.43 Å and half at 7.45 Å", "energy_meV_per_magnetic_atom": -322}, {"order": "parallel spins", "energy_meV_per_magnetic_atom": 0}]}, "structure": {"cell": {"a": 7.778, "b": 12.704, "c": 5.764, "beta": 111.57}, "sites": [["Fr", "4e", 0, 0.144, 0.25], ["Fe", "4e", 0, 0.5011, 0.25], ["Se", "8f", 0.1833, 0.3959, 0.0924]], "relaxed_in": "r²SCAN+rVV10", "starting_structure": "a guess, made by putting other elements into another crystal's structure, with its cell estimated from like compounds, by learned potentials and a fit to DFT's volumes"}, "ground_state": {"method": "r²SCAN+rVV10", "program": "dft", "energy_above_hull_meV_per_atom": 0}, "notes_on_the_results": {"notes": ["By their coarse meshes of k-points, the list's energies can be several meV off.", "Spins are opposed in all of the Fe–Fe pairs at 2.88 Å. The spins form alternating (001) layers, 2.7 Å apart.", "This is the lowest state found from 19 collinear starts. The list's distances and energies, per Fe, are from rougher runs with fewer k-points, on one structure close to the final one. With the two compared states relaxed and with the full k-points, this state lies 531 meV per Fe below parallel spins. The list leaves out further states, from −23 up. In the list, the state at 0 is a metal."]}}